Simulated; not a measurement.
{"material": "amorphous Sb₉Ge₈Ga₅Se₇₈", "family": "chalcogenide glasses", "design": {"Ge": 8, "As": 0, "Sb": 9, "Si": 0, "Ga": 5, "chalcogens": {"Se": 100}}, "nominal_atomic_percent": {"Sb": 9, "Ge": 8, "Ga": 5, "Se": 78.0}, "method": "One small cell of this glass, which a learned potential quenched from the melt. r²SCAN-D3 in the DFT code relaxed the atoms without spin, in a cell whose volume the potential had set, and HSE06 was run on the result. A gap lies between a cell's highest filled and lowest empty levels at Γ. The gap without tail states leaves about four orbitals per hundred atoms out of each band. The formation energy is from the elements' crystals, with no correction. The quench is many orders of magnitude faster than any real melt's, and the glass has no hydrogen or pores, so a deposited film may be denser or lighter. This composition may crystallise or unmix when it is really melted. In tests r²SCAN-D3 lowered the potential's resting cells by 20 to 75 meV/atom, so the potential's structures are approximate.", "check_against_measurements": "None of these values has been checked against measurements.", "atoms_in_the_cell": {"Ga": 4, "Ge": 7, "Sb": 6, "Se": 62}, "shows_crystalline_order": false, "formation_energy_ev_per_atom": -0.12, "relaxation": {"converged": true, "steps": 18, "energy_change_ev": -3.026, "largest_force_left_ev_per_angstrom": 0.047}, "structure_from_the_learned_potential": {"cubic_cell_side_angstrom": 13.418, "positions_angstrom": {"Ga": [[6.215, 13.362, 12.8], [8.028, 0.213, 8.754], [9.082, 13.162, 1.298], [4.746, 12.834, 9.45]], "Ge": [[7.441, 10.054, 0.263], [10.772, 10.21, 5.183], [13.253, 6.272, 9.754], [7.62, 3.247, 2.464], [7.304, 6.811, 12.372], [2.943, 7.255, 7.715], [11.86, 12.528, 3.432]], "Sb": [[4.574, 8.37, 10.501], [0.057, 1.864, 1.191], [4.771, 11.735, 2.163], [6.23, 2.862, 7.543], [12.054, 3.81, 7.887], [13.102, 5.666, 0.014]], "Se": [[5.596, 11.014, 12.518], [12.939, 1.122, 3.881], [0.299, 3.97, 9.894], [1.493, 3.807, 2.312], [7.634, 5.117, 6.997], [1.842, 7.714, 9.815], [5.305, 6.028, 11.324], [9.954, 3.496, 9.452], [12.902, 10.495, 4.204], [7.842, 11.26, 2.26], [12.205, 6.389, 7.638], [2.521, 11.954, 4.883], [8.611, 4.848, 12.78], [7.894, 1.191, 6.568], [3.549, 8.384, 4.351], [5.115, 8.183, 7.975], [8.51, 0.287, 12.506], [6.944, 7.862, 1.048], [12.638, 6.726, 3.655], [8.672, 5.567, 9.0], [1.711, 1.451, 12.444], [10.344, 12.991, 9.12], [11.39, 12.364, 1.122], [3.994, 0.687, 7.472], [2.454, 3.662, 12.269], [8.456, 8.878, 7.574], [9.105, 1.511, 2.952], [5.054, 5.053, 4.469], [4.805, 12.298, 4.743], [7.121, 2.213, 10.029], [2.125, 1.585, 8.604], [0.396, 0.819, 7.196], [3.439, 3.933, 0.979], [2.473, 7.409, 2.496], [6.812, 3.566, 0.231], [5.696, 2.885, 3.892], [6.744, 11.66, 9.041], [9.372, 9.899, 12.327], [5.221, 0.716, 1.401], [11.837, 6.944, 11.51], [8.43, 8.294, 10.848], [3.406, 8.508, 0.63], [11.145, 1.277, 10.393], [10.034, 4.426, 4.855], [9.555, 8.485, 4.079], [12.249, 4.414, 3.977], [2.201, 11.137, 7.837], [1.455, 9.401, 13.064], [2.097, 11.985, 2.178], [11.701, 3.471, 0.118], [11.609, 7.15, 1.608], [2.885, 11.438, 10.104], [3.13, 4.875, 7.57], [1.859, 11.717, 13.173], [2.873, 4.564, 5.257], [0.008, 11.997, 7.913], [8.665, 5.305, 3.131], [10.676, 9.708, 7.507], [9.934, 12.395, 4.884], [7.615, 8.866, 5.364], [5.03, 1.273, 11.057], [1.763, 8.178, 5.871]]}}, "structure_relaxed_by_dft": {"cubic_cell_side_angstrom": 13.418, "positions_angstrom": {"Ga": [[6.368, 13.274, 12.608], [8.157, 0.202, 8.499], [9.134, 13.266, 1.234], [4.844, 12.745, 9.209]], "Ge": [[7.494, 9.958, 0.16], [10.917, 10.185, 5.354], [13.283, 6.122, 9.733], [7.43, 3.103, 2.564], [7.099, 6.607, 12.411], [2.979, 7.272, 7.625], [11.713, 12.669, 3.672]], "Sb": [[4.369, 8.321, 10.661], [13.387, 1.903, 1.01], [5.205, 11.53, 2.127], [6.191, 2.73, 7.081], [12.155, 3.612, 7.863], [13.329, 5.758, 13.406]], "Se": [[5.721, 10.914, 12.342], [12.523, 1.341, 4.189], [0.329, 3.848, 9.943], [1.285, 3.914, 2.187], [6.971, 5.421, 6.825], [1.805, 7.743, 9.696], [5.216, 5.888, 11.17], [10.007, 3.601, 9.311], [12.983, 10.704, 4.385], [7.896, 11.176, 2.179], [12.462, 6.311, 7.56], [2.822, 11.766, 4.46], [8.349, 4.644, 12.83], [8.152, 1.335, 6.381], [3.926, 8.236, 4.388], [4.978, 8.445, 8.114], [8.674, 0.139, 12.381], [6.574, 7.883, 0.934], [12.605, 6.779, 3.661], [8.369, 6.016, 8.514], [1.818, 1.512, 12.536], [10.428, 13.113, 9.081], [11.327, 12.281, 1.356], [4.067, 0.548, 7.241], [2.644, 3.695, 12.281], [8.801, 8.636, 7.879], [9.177, 1.599, 2.859], [4.776, 4.896, 4.219], [5.127, 12.319, 4.607], [7.12, 2.154, 9.757], [2.103, 1.552, 8.13], [0.404, 0.449, 6.957], [3.366, 4.004, 1.06], [3.134, 7.139, 2.449], [6.573, 3.389, 0.331], [5.546, 2.624, 4.095], [6.841, 11.66, 8.646], [9.485, 9.463, 12.442], [5.233, 0.498, 1.182], [11.95, 6.973, 11.443], [8.284, 8.089, 10.943], [3.01, 8.67, 0.678], [11.208, 1.658, 10.104], [9.61, 4.745, 4.977], [9.843, 8.249, 4.482], [11.776, 4.564, 4.056], [2.067, 10.898, 8.132], [1.029, 9.969, 0.684], [1.71, 13.069, 2.877], [11.83, 3.641, 13.334], [11.822, 7.288, 1.508], [3.094, 11.43, 10.203], [3.108, 4.897, 7.53], [2.078, 12.053, 0.698], [2.706, 4.529, 5.25], [13.412, 11.947, 8.351], [8.241, 5.273, 3.14], [10.942, 9.759, 7.739], [9.735, 12.17, 4.969], [7.924, 8.797, 5.708], [5.201, 1.187, 10.822], [1.971, 8.317, 5.734]]}}, "run_times": ["a learned potential's quench at 0.5 K/ps in LAMMPS, 4 melts to a run, 4 runs (400 atoms): 7,721 to 8,013 s each on 4 vCPUs (AMD EPYC).", "a learned potential's quench of 6 small cells in LAMMPS (81 atoms): 299 s on 4 vCPUs (AMD EPYC).", "r²SCAN-D3 relaxation, 6 runs (79 to 81 atoms): 181 to 909 s each on 16 vCPUs (AMD EPYC, Intel Xeon).", "r²SCAN-D3 single point, 6 runs (79 to 81 atoms): 10 to 20 s each on 16 vCPUs (AMD EPYC).", "HSE06 single point, 6 runs (79 to 81 atoms): 27 to 85 s each on 16 vCPUs (AMD EPYC, Intel Xeon)."]}